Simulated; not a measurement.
{"material": "amorphous Si₃₆Al₃₄Sc₂₃Mg₇ oxynitride with 13% N", "family": "silicate, aluminate and oxynitride glasses", "design": {"Al": 34, "Mg": 7, "Sr": 0, "La": 0, "Y": 0, "Sc": 23, "Ta": 0, "Ti": 0, "nitrogen": 13}, "nominal_atomic_percent": {"Si": 14.15, "Al": 13.36, "Sc": 9.04, "Mg": 2.75, "O": 52.81, "N": 7.89}, "method": "One small cell of this glass, which a learned potential quenched from the melt. r²SCAN in the DFT code relaxed the atoms without spin, in a cell whose volume the potential had set, and HSE06 was run on the result. A gap lies between a cell's highest filled and lowest empty levels at Γ, so tail and defect states count. The formation energy is from the elements' crystals and O₂ and N₂ molecules, with no correction. The quench is many orders of magnitude faster than any real melt's, and the glass has no hydrogen or pores, so a deposited film may be denser or lighter. This composition may crystallise, unmix or lose nitrogen when it is really melted.", "check_against_measurements": "None of these values has been checked against measurements.", "atoms_in_the_cell": {"Al": 11, "Mg": 2, "N": 6, "O": 42, "Sc": 7, "Si": 11}, "shows_crystalline_order": false, "formation_energy_ev_per_atom": -2.875, "r2scan_gap_ev": 3.716, "hse06_gap_ev": 4.779, "relaxation": {"converged": true, "steps": 7, "energy_change_ev": -0.124, "largest_force_left_ev_per_angstrom": 0.045}, "structure_from_the_learned_potential": {"cubic_cell_side_angstrom": 9.898, "positions_angstrom": {"Al": [[3.861, 7.666, 4.246], [2.957, 5.4, 6.181], [6.469, 8.31, 6.06], [3.592, 3.549, 3.973], [3.258, 8.547, 1.708], [9.751, 0.095, 7.978], [8.253, 9.412, 3.723], [1.459, 5.881, 2.845], [3.645, 9.752, 6.303], [3.998, 2.683, 7.155], [1.503, 2.293, 5.881]], "Mg": [[4.653, 7.114, 8.451], [9.585, 4.96, 8.221]], "N": [[6.833, 3.324, 1.599], [2.962, 3.593, 5.778], [0.966, 6.571, 8.601], [9.73, 3.294, 5.076], [2.019, 0.03, 2.197], [9.574, 2.124, 1.008]], "O": [[7.517, 4.668, 4.273], [4.708, 7.666, 2.451], [1.67, 6.637, 6.046], [0.056, 5.932, 4.019], [6.597, 5.967, 2.235], [7.754, 8.128, 4.842], [3.429, 5.65, 7.849], [0.488, 8.635, 7.023], [7.113, 9.598, 7.074], [1.307, 1.434, 4.282], [6.107, 6.868, 6.988], [5.212, 4.207, 3.764], [1.68, 5.582, 1.082], [2.845, 7.737, 0.231], [6.46, 1.534, 8.95], [3.751, 2.052, 3.09], [8.174, 4.133, 9.401], [4.936, 8.755, 5.311], [3.14, 8.395, 7.474], [8.209, 1.098, 4.397], [4.774, 5.53, 0.384], [2.138, 4.297, 3.275], [7.46, 2.296, 6.575], [5.004, 1.156, 6.779], [2.672, 9.159, 4.825], [4.304, 0.218, 1.146], [2.436, 7.323, 3.119], [0.322, 7.799, 1.151], [4.006, 3.057, 8.94], [5.548, 3.856, 7.188], [8.867, 5.629, 6.309], [9.299, 4.334, 2.144], [1.099, 3.502, 8.831], [5.926, 7.817, 0.158], [4.158, 6.141, 5.116], [1.033, 0.72, 9.176], [2.304, 2.388, 0.985], [2.656, 1.293, 6.789], [9.833, 1.332, 6.669], [8.566, 9.609, 9.259], [0.117, 8.976, 3.941], [7.89, 9.521, 2.016]], "Sc": [[2.886, 4.613, 9.477], [6.733, 9.722, 0.344], [9.66, 7.449, 5.422], [9.738, 9.714, 1.026], [5.984, 3.578, 9.375], [0.648, 2.947, 2.883], [5.929, 5.204, 5.858]], "Si": [[1.551, 9.781, 3.821], [8.731, 1.991, 5.611], [6.538, 1.179, 7.349], [6.557, 4.433, 2.857], [1.368, 6.989, 0.259], [1.004, 2.218, 9.826], [1.712, 7.549, 7.438], [9.053, 4.826, 4.882], [8.45, 3.491, 1.019], [3.224, 1.245, 1.82], [5.499, 6.714, 1.307]]}}, "structure_relaxed_by_dft": {"cubic_cell_side_angstrom": 9.898, "positions_angstrom": {"Al": [[3.838, 7.659, 4.256], [2.967, 5.395, 6.157], [6.461, 8.323, 6.077], [3.586, 3.527, 3.97], [3.275, 8.558, 1.677], [9.735, 0.084, 7.98], [8.247, 9.432, 3.722], [1.45, 5.843, 2.839], [3.639, 9.749, 6.298], [4.008, 2.693, 7.14], [1.511, 2.272, 5.875]], "Mg": [[4.659, 7.093, 8.465], [9.559, 4.987, 8.241]], "N": [[6.842, 3.353, 1.602], [2.958, 3.582, 5.776], [1.039, 6.517, 8.612], [9.732, 3.294, 5.093], [2.039, 0.006, 2.195], [9.578, 2.144, 1.006]], "O": [[7.503, 4.662, 4.285], [4.699, 7.688, 2.449], [1.663, 6.63, 6.051], [0.052, 5.933, 4.032], [6.573, 5.976, 2.265], [7.761, 8.161, 4.867], [3.472, 5.638, 7.811], [0.454, 8.587, 7.054], [7.08, 9.606, 7.104], [1.314, 1.422, 4.28], [6.121, 6.877, 6.997], [5.201, 4.202, 3.773], [1.663, 5.579, 1.084], [2.859, 7.72, 0.222], [6.44, 1.546, 8.957], [3.759, 2.033, 3.079], [8.195, 4.168, 9.436], [4.935, 8.766, 5.314], [3.143, 8.384, 7.468], [8.213, 1.119, 4.389], [4.804, 5.554, 0.36], [2.125, 4.261, 3.262], [7.488, 2.284, 6.607], [5.009, 1.189, 6.76], [2.658, 9.14, 4.829], [4.321, 0.218, 1.131], [2.431, 7.276, 3.128], [0.309, 7.815, 1.111], [4.01, 3.103, 8.924], [5.569, 3.87, 7.171], [8.844, 5.632, 6.29], [9.309, 4.33, 2.197], [1.107, 3.495, 8.807], [5.929, 7.843, 0.17], [4.176, 6.149, 5.125], [1.017, 0.705, 9.174], [2.311, 2.362, 0.962], [2.656, 1.278, 6.794], [9.838, 1.305, 6.659], [8.55, 9.62, 9.278], [0.112, 8.984, 3.924], [7.88, 9.548, 2.01]], "Sc": [[2.862, 4.662, 9.418], [6.712, 9.735, 0.359], [9.673, 7.446, 5.397], [9.719, 9.708, 1.022], [5.962, 3.606, 9.395], [0.644, 2.908, 2.859], [5.957, 5.218, 5.866]], "Si": [[1.557, 9.776, 3.815], [8.736, 1.986, 5.621], [6.525, 1.198, 7.356], [6.54, 4.432, 2.869], [1.379, 6.986, 0.272], [1.003, 2.213, 9.81], [1.721, 7.537, 7.442], [9.045, 4.817, 4.87], [8.459, 3.509, 1.041], [3.229, 1.233, 1.806], [5.501, 6.732, 1.317]]}}, "run_times": ["a learned potential's quench at 7 K/ps in LAMMPS, 4 melts to a run, 4 runs (397 to 402 atoms): 4,326 to 4,376 s each on 4 vCPUs (AMD EPYC).", "a learned potential's quench of 6 small cells in LAMMPS (79 atoms): 222 s on 4 vCPUs (AMD EPYC).", "r²SCAN relaxation, 6 runs (79 to 81 atoms): 34 to 106 s each on 16 vCPUs (AMD EPYC, Intel Xeon).", "r²SCAN single point, 6 runs (79 to 81 atoms): 6 to 19 s each on 16 vCPUs (AMD EPYC, Intel Xeon).", "HSE06 single point, 6 runs (79 to 81 atoms): 14 to 18 s each on 16 vCPUs (AMD EPYC, Intel Xeon)."]}